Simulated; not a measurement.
{"formula": "RuRh2Ga3", "space_group": "P-3m1", "property": "plasma frequency and Fermi velocity", "method": {"name": "r²SCAN", "program": "The DFT code and BoltzTraP2 26.3.1", "known_error": "In our tests on 28 metals, its plasma frequencies missed the measured ones by 13% in the median and were mostly too high, most of all in the magnets Fe and FeSn, at 1.7 and 2.6 times the measured."}, "notes": ["BoltzTraP2 interpolated the bands from 2719 irreducible k-points. The sums over the Fermi surface are at 300 K, without spin–orbit coupling. The plasma frequency is Drude's, unscreened. All electrons are taken to have one mean free path λ, which isn't calculated. Correlations that make electrons heavier are left out."], "values": {"plasma_frequency_eV": 4.89, "rms_fermi_velocity_1e5_m_per_s": 7.67, "resistivity_times_mean_free_path_1e-16_ohm_m2": 17.2, "lowest_plasma_frequency_eV": 4.23, "highest_plasma_frequency_eV": 5.19, "resistivity_times_mean_free_path_along_best_axis_1e-16_ohm_m2": 15.8, "resistivity_times_mean_free_path_along_worst_axis_1e-16_ohm_m2": 21.0}, "structure": {"cell": {"a": 4.237, "c": 10.387}, "sites": [["Ru", "2d", "1/3", "2/3", 0.1685], ["Rh", "1a", 0, 0, 0], ["Rh", "1b", 0, 0, 0.5], ["Rh", "2d", "1/3", "2/3", 0.6631], ["Ga", "2c", 0, 0, 0.2482], ["Ga", "2d", "1/3", "2/3", 0.4148], ["Ga", "2d", "1/3", "2/3", 0.9167]], "relaxed_in": "r²SCAN", "starting_structure": "a guess, made by putting other elements into another crystal's structure, and relaxing or resizing it with learned potentials"}, "ground_state": {"method": "r²SCAN", "program": "dft", "energy_above_hull_meV_per_atom": 0, "magnetic_order": "none"}, "notes_on_the_results": {"notes": ["The plasma frequency is 5.19 eV in the ab plane and 4.23 along c, with a root mean square of 4.89. On their own k-mesh, these sums have 0.21 states per eV and atom at the Fermi level.", "The resistivity times λ is 15.8 × 10⁻¹⁶ Ω m² in the ab plane and 21.0 along c, with a harmonic mean of 17.2."]}, "run_times": {"this_property": ["r²SCAN single point with band energies (12 atoms, 243 k-points, bands at 68 k-points): 20 s on 4 vCPUs (Intel Xeon).", "r²SCAN single point with band energies, 10 runs (12 atoms, 243 k-points): from 7 s (bands at 168 k-points) to 47 s (bands at 907 k-points) on 16 vCPUs, summing to 4.1 min.", "BoltzTraP2, band interpolation and Boltzmann transport, 5 runs (12 atoms, 7 bands): from 10 s (68 irreducible k-points) to 55 s (2,719 irreducible k-points) on 4 vCPUs (Intel Xeon), summing to 1.7 min.", "Together these used 73 vCPU-minutes."]}}